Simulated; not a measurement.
{"series": "Selective deposition: Mo(CO)₆ [hexacarbonylmolybdenum] on a layer of OctSH [1-octanethiol] on each surface", "what_changes": "the surface", "about": "These values are gathered from the members' own records, and the series may have further members that aren't given here. A pair of members is compared in the methods that have both. The methods disagree on it if two put it in opposite orders, each by more than any stated margin, and it's otherwise too close to tell if one is within that margin. Signs are counted likewise. A percentage is null where the mean size is within the margin. Agreement between methods doesn't show that they're right.", "quantities": [{"quantity": "the whole precursor's adsorption energy on the full layer, in eV", "methods_and_checks": ["Plane-wave PAW DFT on slabs in the DFT code. Learned potentials proposed the structures, r²SCAN+rVV10 converged them, and any other method is a single point on those. Energies have no zero-point terms. Each member has the fastest of its searched reactions, by transition-state theory at 250 °C and 10 Pa, so the sort can change along the series. A product can fall back until its by-product leaves, or until a further step uses it up, which is assumed to take a second. An H atom that splits off an arriving molecule on a metal is assumed not to return. The layer is one packing in a small periodic cell, on an ideal slab, and a missing molecule repeats in every cell. A real layer has a range of gaps, and boundaries and dirt, and can spread aside to make room. A co-reactant can also change it, as by hydrolysing a silane's remaining ligands. So these numbers don't say whether a real film grows. No barrier in a layer has been checked against a measurement. Forty cases on layers were searched again, from another seed and with twice the effort. In r²SCAN+rVV10, 76 bound states moved by 0.06 eV on average (5% of the binding), and three were lower by 0.2 to 0.9 eV. 126 reactions' tops moved by 0.15 eV (13% of their mean distance from the gas's level): 12 were lower by 0.2 to 1.3 eV, and 14 higher by 0.2 to 1.0. So the fastest rate at 250 °C moved over a hundredfold on 17 of 75 faces. Both searches share their potentials and their rules for sites, and can miss the same path. These are calculated steps on ideal slabs, and no forecast of whether or where a film grows, even where the methods agree. A rule that we built on such steps called 22 of 50 published cases of selective deposition rightly (44%), where always saying “no selectivity” gets 25."], "members": [{"member": "amorphous Al₂O₃ with 7.2 OH per nm²", "r²SCAN+rVV10": -0.45, "rev-vdW-DF2": -0.35, "optB88-vdW": -0.62, "HSE06-D3(BJ)": -0.44, "ωB97M-V": -0.52}, {"member": "bare Mo(110)", "r²SCAN+rVV10": -0.38, "rev-vdW-DF2": -0.31, "optB88-vdW": -0.49}, {"member": "bare W(110)", "r²SCAN+rVV10": -0.3, "rev-vdW-DF2": -0.25, "optB88-vdW": -0.41}]}, {"quantity": "the energy of the fastest reaction's top on the full layer, from the reactants, in eV", "methods_and_checks": ["Plane-wave PAW DFT on slabs in the DFT code. Learned potentials proposed the structures, r²SCAN+rVV10 converged them, and any other method is a single point on those. Energies have no zero-point terms. Each member has the fastest of its searched reactions, by transition-state theory at 250 °C and 10 Pa, so the sort can change along the series. A product can fall back until its by-product leaves, or until a further step uses it up, which is assumed to take a second. An H atom that splits off an arriving molecule on a metal is assumed not to return. The layer is one packing in a small periodic cell, on an ideal slab, and a missing molecule repeats in every cell. A real layer has a range of gaps, and boundaries and dirt, and can spread aside to make room. A co-reactant can also change it, as by hydrolysing a silane's remaining ligands. So these numbers don't say whether a real film grows. No barrier in a layer has been checked against a measurement. Forty cases on layers were searched again, from another seed and with twice the effort. In r²SCAN+rVV10, 76 bound states moved by 0.06 eV on average (5% of the binding), and three were lower by 0.2 to 0.9 eV. 126 reactions' tops moved by 0.15 eV (13% of their mean distance from the gas's level): 12 were lower by 0.2 to 1.3 eV, and 14 higher by 0.2 to 1.0. So the fastest rate at 250 °C moved over a hundredfold on 17 of 75 faces. Both searches share their potentials and their rules for sites, and can miss the same path. These are calculated steps on ideal slabs, and no forecast of whether or where a film grows, even where the methods agree. A rule that we built on such steps called 22 of 50 published cases of selective deposition rightly (44%), where always saying “no selectivity” gets 25."], "members": [{"member": "amorphous Al₂O₃ with 7.2 OH per nm²", "note": "[C₈H₁₇S]* + Mo(CO)₆ → [C₈H₁₇S]Mo(CO)₅* + CO, where the inhibitor's group is in square brackets.", "r²SCAN+rVV10": 1.99, "rev-vdW-DF2": 2.34, "optB88-vdW": 1.94, "HSE06-D3(BJ)": 2.15, "ωB97M-V": 1.97}, {"member": "bare Mo(110)", "note": "[C₈H₁₇S]* + Mo(CO)₆ → [C₈H₁₇S]Mo(CO)₅* + CO, where the inhibitor's group is in square brackets. Its top is a constrained structure, and no saddle. Somewhere on its path other bonds changed too, or an inhibitor was pushed up.", "r²SCAN+rVV10": 2.87, "rev-vdW-DF2": 3.25, "optB88-vdW": 3.52}, {"member": "bare W(110)", "note": "[C₈H₁₇S]* + Mo(CO)₆ → [C₈H₁₇S]Mo(CO)₅* + CO, where the inhibitor's group is in square brackets. Its top is a constrained structure, and no saddle.", "r²SCAN+rVV10": 3.82, "rev-vdW-DF2": 4.62, "optB88-vdW": 4.79}]}, {"quantity": "the whole precursor's adsorption energy on the layer with one molecule missing, in eV", "methods_and_checks": ["Plane-wave PAW DFT on slabs in the DFT code. Learned potentials proposed the structures, r²SCAN+rVV10 converged them, and any other method is a single point on those. Energies have no zero-point terms. Each member has the fastest of its searched reactions, by transition-state theory at 250 °C and 10 Pa, so the sort can change along the series. A product can fall back until its by-product leaves, or until a further step uses it up, which is assumed to take a second. An H atom that splits off an arriving molecule on a metal is assumed not to return. The layer is one packing in a small periodic cell, on an ideal slab, and a missing molecule repeats in every cell. A real layer has a range of gaps, and boundaries and dirt, and can spread aside to make room. A co-reactant can also change it, as by hydrolysing a silane's remaining ligands. So these numbers don't say whether a real film grows. No barrier in a layer has been checked against a measurement. Forty cases on layers were searched again, from another seed and with twice the effort. In r²SCAN+rVV10, 76 bound states moved by 0.06 eV on average (5% of the binding), and three were lower by 0.2 to 0.9 eV. 126 reactions' tops moved by 0.15 eV (13% of their mean distance from the gas's level): 12 were lower by 0.2 to 1.3 eV, and 14 higher by 0.2 to 1.0. So the fastest rate at 250 °C moved over a hundredfold on 17 of 75 faces. Both searches share their potentials and their rules for sites, and can miss the same path. These are calculated steps on ideal slabs, and no forecast of whether or where a film grows, even where the methods agree. A rule that we built on such steps called 22 of 50 published cases of selective deposition rightly (44%), where always saying “no selectivity” gets 25."], "members": [{"member": "amorphous Al₂O₃ with 7.2 OH per nm²", "r²SCAN+rVV10": -0.48, "rev-vdW-DF2": -0.39, "optB88-vdW": -0.61, "HSE06-D3(BJ)": -0.51, "ωB97M-V": -0.48}, {"member": "bare Mo(110)", "r²SCAN+rVV10": -0.44, "rev-vdW-DF2": -0.25, "optB88-vdW": -0.48}, {"member": "bare W(110)", "r²SCAN+rVV10": -0.34, "rev-vdW-DF2": -0.19, "optB88-vdW": -0.39}], "agreement": {"margin": 0.1, "all methods": {"on_each_member's_sign": {"agree": 3, "disagree": 0}, "on_each_pair's_order": {"agree": 1, "disagree": 0, "too_close_to_tell": 2}}, "rev-vdW-DF2 against r²SCAN+rVV10": {"on_each_member's_sign": {"agree": 3, "disagree": 0}, "on_each_pair's_order": {"agree": 1, "disagree": 0, "too_close_to_tell": 2}, "mean_difference": 0.143, "mean_absolute_difference_as_percent_of_the_mean_size": 34.1, "mean_absolute_difference_in_changes_between_members_as_percent_of_their_mean_size": null}, "optB88-vdW against r²SCAN+rVV10": {"on_each_member's_sign": {"agree": 3, "disagree": 0}, "on_each_pair's_order": {"agree": 1, "disagree": 0, "too_close_to_tell": 2}, "mean_difference": -0.0733, "mean_absolute_difference_as_percent_of_the_mean_size": 17.5, "mean_absolute_difference_in_changes_between_members_as_percent_of_their_mean_size": null}}}, {"quantity": "the energy of the fastest reaction's top on the layer with one molecule missing, from the reactants, in eV", "methods_and_checks": ["Plane-wave PAW DFT on slabs in the DFT code. Learned potentials proposed the structures, r²SCAN+rVV10 converged them, and any other method is a single point on those. Energies have no zero-point terms. Each member has the fastest of its searched reactions, by transition-state theory at 250 °C and 10 Pa, so the sort can change along the series. A product can fall back until its by-product leaves, or until a further step uses it up, which is assumed to take a second. An H atom that splits off an arriving molecule on a metal is assumed not to return. The layer is one packing in a small periodic cell, on an ideal slab, and a missing molecule repeats in every cell. A real layer has a range of gaps, and boundaries and dirt, and can spread aside to make room. A co-reactant can also change it, as by hydrolysing a silane's remaining ligands. So these numbers don't say whether a real film grows. No barrier in a layer has been checked against a measurement. Forty cases on layers were searched again, from another seed and with twice the effort. In r²SCAN+rVV10, 76 bound states moved by 0.06 eV on average (5% of the binding), and three were lower by 0.2 to 0.9 eV. 126 reactions' tops moved by 0.15 eV (13% of their mean distance from the gas's level): 12 were lower by 0.2 to 1.3 eV, and 14 higher by 0.2 to 1.0. So the fastest rate at 250 °C moved over a hundredfold on 17 of 75 faces. Both searches share their potentials and their rules for sites, and can miss the same path. These are calculated steps on ideal slabs, and no forecast of whether or where a film grows, even where the methods agree. A rule that we built on such steps called 22 of 50 published cases of selective deposition rightly (44%), where always saying “no selectivity” gets 25."], "members": [{"member": "amorphous Al₂O₃ with 7.2 OH per nm²", "note": "[C₈H₁₇S]* + Mo(CO)₆ → [C₈H₁₇S]Mo(CO)₅* + CO, where the inhibitor's group is in square brackets.", "r²SCAN+rVV10": 1.99, "rev-vdW-DF2": 2.23, "optB88-vdW": 1.89, "HSE06-D3(BJ)": 2.19, "ωB97M-V": 2.18}, {"member": "bare Mo(110)", "note": "[C₈H₁₇S]* + Mo(CO)₆ → [C₈H₁₇S]Mo(CO)₅* + CO, where the inhibitor's group is in square brackets. Its top is a constrained structure, and no saddle.", "r²SCAN+rVV10": 2.56, "rev-vdW-DF2": 2.94, "optB88-vdW": 2.85}, {"member": "bare W(110)", "note": "Mo(CO)₆ → Mo(CO)₅* + CO*. Its top is a constrained structure, and no saddle. Somewhere on its path inhibitors have moved across the face, with no barrier calculated for that. Somewhere on its path other bonds changed too, or an inhibitor was pushed up.", "r²SCAN+rVV10": 2.03, "rev-vdW-DF2": 2.57, "optB88-vdW": 2.21}], "agreement": {"margin": 0.1, "all methods": {"on_each_member's_sign": {"agree": 3, "disagree": 0}, "on_each_pair's_order": {"agree": 2, "disagree": 0, "too_close_to_tell": 1}}, "rev-vdW-DF2 against r²SCAN+rVV10": {"on_each_member's_sign": {"agree": 3, "disagree": 0}, "on_each_pair's_order": {"agree": 2, "disagree": 0, "too_close_to_tell": 1}, "mean_difference": 0.387, "mean_absolute_difference_as_percent_of_the_mean_size": 17.6, "mean_absolute_difference_in_changes_between_members_as_percent_of_their_mean_size": 52.6}, "optB88-vdW against r²SCAN+rVV10": {"on_each_member's_sign": {"agree": 3, "disagree": 0}, "on_each_pair's_order": {"agree": 2, "disagree": 0, "too_close_to_tell": 1}, "mean_difference": 0.123, "mean_absolute_difference_as_percent_of_the_mean_size": 8.7, "mean_absolute_difference_in_changes_between_members_as_percent_of_their_mean_size": 68.4}}}]}